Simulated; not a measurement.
{"material": "P-42₁c Pd₄S(110) on Pbcm PbO(100)", "family": "metals on semiconductors and insulators", "design": {"substrate": "PbO", "film": "Pd4S", "fit": 1}, "method": "One abrupt interface between two stoichiometric slabs in vacuum, at 0 K, with the film strained to the substrate. Indices are on the axes of each space group's standard setting. Each crystal was relaxed beforehand in r²SCAN+rVV10 in VASP. The learned potential PET-MAD ranked its faces and endings, and with D3 chose the arrangement, and but for magnetic metals and some other magnets set the film's thinning and inner displacements and each slab's far face, which DFT holds as they are. r²SCAN+rVV10 in our DFT code (PAW, 480 eV, dipole correction) relaxed up to 6 Å on each side of the interface, and the same atoms of each slab alone, for up to three pairs of endings. The values are those of the pair with the highest work of separation less the cost of its two cuts, which is the potential's less what the bare slabs gain in DFT. Band edges are those of the unstrained bulk crystals in HSE06, plus any spin–orbit shift from r²SCAN in VASP, lined up by the atoms' potentials in each slab's middle, and followed to the interface along any field there.", "check_against_measurements": {"summary": "The barriers were compared with published measurements on 249 pairs, whatever face was measured and with a pair's two barriers related by its measured gap, and were 0.45 eV off for electrons and 0.53 for holes (root mean square), with the largest misses on wide gaps. Their differences between two substrates under one metal beat predicting none, though for electrons only narrowly without the gaps of over 5 eV, but those between two metals on one substrate didn't: they were 0.44 eV off against 0.38, though 70% of those measured at 0.2 eV or more had the right sign. The works were compared with those of 62 pairs, mostly from liquid drops on ceramics or glass and then raised by 28% (the median by which the solid metals' calculated surface energies exceed their liquids' measured surface tensions), and were 0.76 J/m² too high on average, most of all on nitrides, SiC and diamond, and their differences were worse than predicting none (1.04 against 0.54 J/m²). The dipole is unchecked. Where two metals' barriers were calculated to differ by 0.65 eV or more, the measured difference was typically a third of that, so a ranking of metals is the calculation's, and may not hold in real contacts. The 25 electron barriers that were calculated at 0.6 eV or less, with 1.5 eV or more for holes, were 0.5 eV too low on average. About a fifth of the library was added after this comparison: most of its magnets, ordered alloys and semimetals, every crystal of over 24 atoms, and those with Pr, Nd or a noble gas. Eleven electron barriers with those metals, seven of them Cr's, were then 0.77 eV off, or 0.43 without Cr on BN, which was 2.2 eV too low. Three more were stopped unfinished.", "properties": {"electron barrier": {"bar": "missed, with an error in a change of substrate of 0.63 eV, against a bar of 0.40 and 1.31 for predicting no change", "least_change_taken_as_resolved": "0.65 eV"}, "hole barrier": {"bar": "missed, with an error in a change of substrate of 0.80 eV, against a bar of 0.40 and 1.71 for predicting no change", "least_change_taken_as_resolved": "0.8 eV"}}, "failed": {"a barrier's change between two metals on one substrate": "an error of 0.44 eV, against a bar of 0.40 and 0.38 for predicting no change", "work of separation": "an error in a change of 1.04 J/m², against a bar of 0.45 and 0.54 for predicting no change"}}, "known_limit": "Against measurements of liquid metals on crystals with a gap, this method's works of separation did worse than predicting no change. They are those of ideal, clean faces, and can be many times the measured ones, above all on diamond, SiC and nitrides.", "warnings": ["Nothing tests how far the two crystals would react in time, or whether this interface could be grown. Other faces, endings or oxygen contents can give very different values."], "substrate": {"formula": "PbO", "space_group": "Pbcm", "lattice_lengths_A": [5.915, 5.502, 4.724], "face": "(100)", "cells_in_the_ending": 1, "outer_planes_before_relaxing": "Pb₂, O₂ at 0.6 Å, O₂ at 2.2 Å, Pb₂ at 2.7 Å", "on_the_relaxed_bare_face": "each element's outermost atom lies at a depth of 0.0 Å for Pb and 0.6 Å for O", "hse06_gap_eV": 2.9, "r2scan_rvv10_gap_without_spin_orbit_coupling_eV": 2.45, "spin_orbit_coupling_included": true, "bare_ionisation_energy_eV": 5.45, "bare_electron_affinity_eV": 2.55}, "film": {"formula": "Pd4S", "space_group": "P-42_1c", "lattice_lengths_A": [5.136, 5.136, 5.599], "face": "(110)", "cells_in_the_ending": 1, "outer_planes_before_relaxing": "Pd₂, Pd₂ at 0.6 Å, Pd₂ at 1.7 Å, S₂ at 2.1 Å", "on_the_relaxed_bare_face": "each element's outermost atom lies at a depth of 0.0 Å for Pd and 2.0 Å for S", "note": "The lattice lengths are the unstrained crystal's, and the bare levels the strained film's.", "bare_work_function_eV": 4.66}, "fit": "2 cells of Pd₄S(110) on 3 of PbO(100), with [001] along [010], in 78.0 Å² and 176 atoms; the film is strained by −1.7% and −2.4% in the plane and +2.6% along its normal", "values": {"electron_barrier_eV": 0.96, "hole_barrier_eV": 1.94, "work_of_separation_J_per_m2": 1.24, "shortest_distance_across_A": 2.36, "interface_dipole_eV": 1.16}, "standard_errors": {}, "definitions": {"electron_barrier_eV": "The substrate's conduction edge less the Fermi level.", "hole_barrier_eV": "The Fermi level less the substrate's valence edge.", "work_of_separation_J_per_m2": "The energy to part the interface into two relaxed slabs, with the film still strained.", "shortest_distance_across_A": "The shortest distance between an atom of the substrate and one of the film.", "interface_dipole_eV": "How far joining raises the film's levels against the substrate's, from where a common vacuum level puts them."}, "search": ["the learned potential PET-MAD, with D3's dispersion, relaxed 32 placings of 2 pairs of endings, and has a work of separation of 1.29 J/m² for this one", "PbO ends, before relaxing and in one cell of its face, in Pb₂, O₂ at 0.6 Å, O₂ at 2.2 Å, Pb₂ at 2.7 Å", "Pd₄S ends, before relaxing and in one cell of its face, in Pd₂, Pd₂ at 0.6 Å, Pd₂ at 1.7 Å, S₂ at 2.1 Å"], "other_endings": ["in the same DFT with Pd₄S ending in Pd₂, S₂ at 0.4 Å, Pd₂ at 0.9 Å, Pd₂ at 1.9 Å, which ranks 0.56 J/m² behind: electron barrier 1.54 eV, hole barrier 1.36 eV, dipole +0.98 eV and work of separation 0.67 J/m², with a bare work function of 5.07 eV for Pd₄S and Pd–Pb nearest across (its joined cell's furthest atom, of Pb, moved 0.22 Å)"], "bonding": "shortest distance across 2.36 Å (Pd–O, the film's atom first); contacts within 1.17 times their covalent radii and 0.7 Å of both atoms' shortest: Pd–O 2.6 per nm² at 2.36–2.37 Å, Pd–Pb 14.1 per nm² at 2.58–3.15 Å", "structure": {"cell_A": [[0.0, 5.502, 0.0], [-14.172, 0.0, 0.0], [0.0, 0.0, 50.4]], "symbols": "Pb Pb O O O O Pb Pb Pb Pb O O O O Pb Pb Pb Pb O O O O Pb Pb Pb Pb O O O O Pb Pb Pb Pb O O O O Pb Pb Pb Pb O O O O Pb Pb Pb Pb O O O O Pb Pb Pb Pb O O O O Pb Pb Pb Pb O O O O Pb Pb Pb Pb O O O O Pb Pb Pb Pb O O O O Pb Pb Pb Pb O O O O Pb Pb Pd Pd S S Pd Pd Pd Pd Pd Pd Pd Pd S S Pd Pd Pd Pd Pd Pd Pd Pd S S Pd Pd Pd Pd Pd Pd Pd Pd S S Pd Pd Pd Pd Pd Pd Pd Pd S S Pd Pd Pd Pd Pd Pd Pd Pd S S Pd Pd Pd Pd Pd Pd Pd Pd S S Pd Pd Pd Pd Pd Pd Pd Pd S S Pd Pd Pd Pd Pd Pd", "substrate_atoms": 96, "positions_from_the_learned_potential_A": [[-5.89, 2.79, 7.15], [-8.25, 5.42, 7.15], [-5.89, 4.98, 7.71], [-8.25, 3.23, 7.72], [-8.26, 0.49, 9.31], [-5.89, 2.22, 9.31], [-8.25, 2.67, 9.87], [-5.89, 0.04, 9.87], [-5.9, 2.81, 13.08], [-8.27, 5.44, 13.08], [-5.9, 5.0, 13.65], [-8.27, 3.25, 13.65], [-8.27, 0.5, 15.24], [-5.9, 2.25, 15.24], [-8.27, 2.69, 15.81], [-5.9, 0.06, 15.81], [-5.9, 2.81, 19.0], [-8.27, 5.44, 19.0], [-5.9, 5.0, 19.57], [-8.27, 3.25, 19.57], [-8.27, 0.5, 21.16], [-5.9, 2.25, 21.16], [-8.27, 2.69, 21.73], [-5.9, 0.06, 21.73], [-5.89, 2.88, 24.89], [-8.21, 0.06, 25.1], [-5.88, 5.02, 25.57], [-8.26, 3.35, 25.49], [-8.31, 0.56, 27.31], [-5.87, 2.27, 27.04], [-8.12, 2.81, 27.61], [-5.71, 0.11, 27.81], [-1.17, 2.79, 7.15], [-3.53, 5.42, 7.15], [-1.17, 4.98, 7.71], [-3.53, 3.23, 7.72], [-3.53, 0.49, 9.31], [-1.17, 2.22, 9.31], [-3.53, 2.67, 9.87], [-1.17, 0.04, 9.87], [-1.18, 2.81, 13.08], [-3.54, 5.44, 13.08], [-1.18, 5.0, 13.65], [-3.54, 3.25, 13.65], [-3.54, 0.5, 15.24], [-1.18, 2.25, 15.24], [-3.54, 2.69, 15.81], [-1.18, 0.06, 15.81], [-1.18, 2.81, 19.0], [-3.54, 5.44, 19.0], [-1.18, 5.0, 19.57], [-3.54, 3.25, 19.57], [-3.54, 0.5, 21.16], [-1.18, 2.25, 21.16], [-3.54, 2.69, 21.73], [-1.18, 0.06, 21.73], [-1.16, 2.93, 24.84], [-3.61, 0.01, 24.84], [-1.22, 5.11, 25.42], [-3.52, 3.33, 25.4], [-3.51, 0.58, 26.99], [-1.25, 2.32, 26.97], [-3.53, 2.76, 27.58], [-1.27, 0.11, 27.59], [-10.62, 2.79, 7.15], [-12.98, 5.42, 7.15], [-10.62, 4.98, 7.71], [-12.98, 3.23, 7.72], [-12.98, 0.49, 9.31], [-10.62, 2.22, 9.31], [-12.98, 2.67, 9.87], [-10.61, 0.04, 9.87], [-10.63, 2.81, 13.08], [-12.99, 5.44, 13.08], [-10.63, 5.0, 13.65], [-12.99, 3.25, 13.65], [-12.99, 0.5, 15.24], [-10.63, 2.25, 15.24], [-12.99, 2.69, 15.81], [-10.63, 0.06, 15.81], [-10.63, 2.81, 19.0], [-12.99, 5.44, 19.0], [-10.63, 5.0, 19.57], [-12.99, 3.25, 19.57], [-12.99, 0.5, 21.16], [-10.63, 2.25, 21.16], [-12.99, 2.69, 21.73], [-10.63, 0.06, 21.73], [-10.73, 3.0, 25.05], [-13.03, 0.11, 24.96], [-10.64, 5.21, 25.59], [-13.04, 3.47, 25.62], [-13.03, 0.73, 27.09], [-10.54, 2.49, 27.21], [-13.3, 2.84, 27.81], [-10.77, 0.33, 27.7], [-6.23, 4.82, 43.25], [-5.46, 2.07, 43.25], [-7.59, 2.96, 42.86], [-4.1, 0.21, 42.87], [-2.01, 4.77, 42.59], [-2.59, 2.01, 42.6], [-7.23, 1.09, 41.35], [-4.45, 3.85, 41.36], [-4.48, 1.11, 40.73], [-7.2, 3.86, 40.73], [-2.61, 4.86, 39.64], [-1.99, 2.1, 39.64], [-4.08, 2.97, 39.18], [-7.61, 0.21, 39.18], [-5.52, 4.84, 38.74], [-6.16, 2.09, 38.74], [-3.63, 1.09, 37.64], [-0.96, 3.83, 37.64], [-0.96, 1.08, 37.02], [-3.63, 3.84, 37.02], [-6.15, 4.85, 35.92], [-5.52, 2.1, 35.92], [-7.61, 2.97, 35.46], [-4.07, 0.22, 35.47], [-1.98, 4.85, 35.01], [-2.61, 2.09, 35.01], [-7.17, 1.08, 34.0], [-4.41, 3.98, 33.8], [-4.59, 1.2, 33.26], [-7.15, 3.85, 33.3], [-2.45, 5.4, 32.25], [-2.14, 2.68, 32.29], [-4.31, 2.97, 31.68], [-7.63, 0.21, 31.85], [-5.65, 4.79, 31.11], [-6.38, 2.07, 31.27], [-3.99, 1.26, 30.14], [-0.57, 4.1, 29.95], [-1.36, 1.43, 29.99], [-3.23, 4.11, 29.93], [-13.31, 4.82, 43.25], [-12.55, 2.07, 43.25], [-0.51, 2.96, 42.86], [-11.18, 0.21, 42.87], [-9.1, 4.77, 42.59], [-9.68, 2.01, 42.6], [-0.15, 1.09, 41.35], [-11.54, 3.85, 41.36], [-11.57, 1.11, 40.73], [-0.12, 3.86, 40.73], [-9.69, 4.86, 39.64], [-9.08, 2.1, 39.64], [-11.16, 2.97, 39.18], [-0.53, 0.21, 39.18], [-12.61, 4.84, 38.74], [-13.25, 2.09, 38.74], [-10.72, 1.09, 37.64], [-8.05, 3.83, 37.64], [-8.05, 1.08, 37.02], [-10.72, 3.84, 37.02], [-13.24, 4.85, 35.92], [-12.61, 2.1, 35.92], [-0.53, 2.97, 35.46], [-11.15, 0.22, 35.47], [-9.07, 4.85, 35.01], [-9.7, 2.09, 35.01], [-0.21, 1.22, 33.8], [-11.53, 3.83, 33.94], [-11.65, 1.06, 33.32], [-14.15, 3.96, 33.28], [-9.67, 4.74, 32.06], [-9.1, 2.01, 32.38], [-11.15, 2.91, 31.79], [-0.29, 0.19, 31.67], [-12.39, 4.83, 31.25], [-13.23, 2.12, 31.21], [-10.64, 1.17, 30.26], [-8.46, 3.27, 30.11], [-8.05, 0.4, 29.65], [-10.99, 3.63, 29.24]], "relaxed_positions_A": [[-5.89, 2.79, 7.15], [-8.25, 5.42, 7.15], [-5.89, 4.98, 7.71], [-8.25, 3.23, 7.72], [-8.26, 0.49, 9.31], [-5.89, 2.22, 9.31], [-8.25, 2.67, 9.87], [-5.89, 0.04, 9.87], [-5.9, 2.81, 13.08], [-8.27, 5.44, 13.08], [-5.9, 5.0, 13.65], [-8.27, 3.25, 13.65], [-8.27, 0.5, 15.24], [-5.9, 2.25, 15.24], [-8.27, 2.69, 15.81], [-5.9, 0.06, 15.81], [-5.9, 2.81, 19.0], [-8.27, 5.44, 19.0], [-5.9, 5.0, 19.57], [-8.27, 3.25, 19.57], [-8.27, 0.5, 21.16], [-5.9, 2.25, 21.16], [-8.27, 2.69, 21.73], [-5.9, 0.06, 21.73], [-5.91, 2.87, 24.86], [-8.22, 0.06, 25.09], [-5.88, 5.0, 25.55], [-8.25, 3.34, 25.46], [-8.3, 0.55, 27.3], [-5.85, 2.24, 27.0], [-8.11, 2.8, 27.61], [-5.71, 0.09, 27.8], [-1.17, 2.79, 7.15], [-3.53, 5.42, 7.15], [-1.17, 4.98, 7.71], [-3.53, 3.23, 7.72], [-3.53, 0.49, 9.31], [-1.17, 2.22, 9.31], [-3.53, 2.67, 9.87], [-1.17, 0.04, 9.87], [-1.18, 2.81, 13.08], [-3.54, 5.44, 13.08], [-1.18, 5.0, 13.65], [-3.54, 3.25, 13.65], [-3.54, 0.5, 15.24], [-1.18, 2.25, 15.24], [-3.54, 2.69, 15.81], [-1.18, 0.06, 15.81], [-1.18, 2.81, 19.0], [-3.54, 5.44, 19.0], [-1.18, 5.0, 19.57], [-3.54, 3.25, 19.57], [-3.54, 0.5, 21.16], [-1.18, 2.25, 21.16], [-3.54, 2.69, 21.73], [-1.18, 0.06, 21.73], [-1.17, 2.93, 24.81], [-3.62, -0.0, 24.82], [-1.21, 5.11, 25.42], [-3.52, 3.31, 25.38], [-3.51, 0.57, 26.96], [-1.25, 2.3, 26.92], [-3.55, 2.73, 27.55], [-1.29, 0.09, 27.58], [-10.62, 2.79, 7.15], [-12.98, 5.42, 7.15], [-10.62, 4.98, 7.71], [-12.98, 3.23, 7.72], [-12.98, 0.49, 9.31], [-10.62, 2.22, 9.31], [-12.98, 2.67, 9.87], [-10.61, 0.04, 9.87], [-10.63, 2.81, 13.08], [-12.99, 5.44, 13.08], [-10.63, 5.0, 13.65], [-12.99, 3.25, 13.65], [-12.99, 0.5, 15.24], [-10.63, 2.25, 15.24], [-12.99, 2.69, 15.81], [-10.63, 0.06, 15.81], [-10.63, 2.81, 19.0], [-12.99, 5.44, 19.0], [-10.63, 5.0, 19.57], [-12.99, 3.25, 19.57], [-12.99, 0.5, 21.16], [-10.63, 2.25, 21.16], [-12.99, 2.69, 21.73], [-10.63, 0.06, 21.73], [-10.72, 3.0, 25.06], [-13.02, 0.1, 24.96], [-10.64, 5.2, 25.6], [-13.04, 3.46, 25.63], [-13.02, 0.73, 27.09], [-10.53, 2.48, 27.21], [-13.33, 2.82, 27.8], [-10.76, 0.33, 27.72], [-6.22, 4.85, 43.27], [-5.46, 2.1, 43.27], [-7.59, 2.99, 42.89], [-4.1, 0.24, 42.89], [-2.01, 4.79, 42.61], [-2.59, 2.04, 42.62], [-7.23, 1.12, 41.38], [-4.45, 3.87, 41.38], [-4.48, 1.14, 40.75], [-7.2, 3.88, 40.75], [-2.6, 4.88, 39.66], [-1.99, 2.13, 39.67], [-4.07, 2.99, 39.21], [-7.61, 0.24, 39.21], [-5.52, 4.87, 38.76], [-6.16, 2.11, 38.76], [-3.63, 1.11, 37.66], [-0.96, 3.86, 37.66], [-0.96, 1.11, 37.04], [-3.63, 3.87, 37.04], [-6.15, 4.87, 35.94], [-5.52, 2.12, 35.94], [-7.61, 3.0, 35.49], [-4.07, 0.25, 35.49], [-1.98, 4.87, 35.03], [-2.61, 2.12, 35.03], [-7.16, 1.09, 34.02], [-4.42, 3.96, 33.84], [-4.57, 1.21, 33.26], [-7.15, 3.87, 33.32], [-2.47, 5.36, 32.23], [-2.11, 2.62, 32.26], [-4.29, 2.99, 31.7], [-7.64, 0.21, 31.86], [-5.63, 4.81, 31.18], [-6.38, 2.1, 31.3], [-3.98, 1.25, 30.17], [-0.55, 4.11, 29.96], [-1.32, 1.41, 29.95], [-3.25, 4.06, 29.89], [-13.31, 4.85, 43.27], [-12.54, 2.1, 43.27], [-0.5, 2.99, 42.89], [-11.18, 0.24, 42.89], [-9.09, 4.79, 42.61], [-9.67, 2.04, 42.62], [-0.14, 1.12, 41.38], [-11.54, 3.87, 41.38], [-11.56, 1.14, 40.75], [-0.11, 3.88, 40.75], [-9.69, 4.88, 39.66], [-9.08, 2.13, 39.67], [-11.16, 2.99, 39.21], [-0.52, 0.24, 39.21], [-12.6, 4.87, 38.76], [-13.25, 2.11, 38.76], [-10.72, 1.11, 37.66], [-8.05, 3.86, 37.66], [-8.05, 1.11, 37.04], [-10.72, 3.87, 37.04], [-13.24, 4.87, 35.94], [-12.61, 2.12, 35.94], [-0.52, 3.0, 35.49], [-11.15, 0.25, 35.49], [-9.07, 4.87, 35.03], [-9.69, 2.12, 35.03], [-0.18, 1.22, 33.84], [-11.55, 3.85, 33.98], [-11.63, 1.09, 33.33], [-14.17, 3.98, 33.28], [-9.69, 4.76, 32.11], [-9.07, 2.03, 32.39], [-11.13, 2.91, 31.8], [-0.3, 0.2, 31.7], [-12.38, 4.83, 31.26], [-13.23, 2.11, 31.26], [-10.64, 1.17, 30.28], [-8.46, 3.27, 30.12], [-8.01, 0.41, 29.65], [-11.04, 3.62, 29.21]], "largest_force_eV_per_A": 0.013}, "run_times": ["structure search with the learned potential PET-MAD and D3 (176 atoms): 427 s on 16 vCPUs (AMD EPYC).", "r²SCAN+rVV10 potentials and edges of a bulk crystal in our DFT code (8 atoms): 3 s on 16 vCPUs (AMD EPYC).", "HSE06 band edges of a bulk crystal in our DFT code (8 atoms): 5 s on 16 vCPUs (AMD EPYC).", "r²SCAN+rVV10 relaxation of a slab in our DFT code, 5 runs (80 to 176 atoms): 139 to 1,216 s each on 16 vCPUs (AMD EPYC, Intel Xeon).", "r²SCAN+rVV10 single point of a slab in our DFT code, 5 runs (80 to 176 atoms): 94 to 558 s each on 16 vCPUs (AMD EPYC, Intel Xeon)."]}